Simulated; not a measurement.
{"material": "P4/mmm NbRu(101) on P4/nmm LaSF(001)", "family": "metals on semiconductors and insulators", "design": {"substrate": "LaSF", "film": "NbRu", "fit": 1}, "method": "One abrupt interface between two stoichiometric slabs in vacuum, at 0 K, with the film strained to the substrate. Indices are on the axes of each space group's standard setting. Each crystal was relaxed beforehand in r²SCAN+rVV10 in VASP. The learned potential PET-MAD ranked its faces and endings, and with D3 chose the arrangement, and but for magnetic metals and some other magnets set the film's thinning and inner displacements and each slab's far face, which DFT holds as they are. r²SCAN+rVV10 in our DFT code (PAW, 480 eV, dipole correction) relaxed up to 6 Å on each side of the interface, and the same atoms of each slab alone, for up to three pairs of endings. The values are those of the pair with the highest work of separation less the cost of its two cuts, which is the potential's less what the bare slabs gain in DFT. Band edges are those of the unstrained bulk crystals in HSE06, plus any spin–orbit shift from r²SCAN in VASP, lined up by the atoms' potentials in each slab's middle, and followed to the interface along any field there.", "check_against_measurements": {"summary": "The barriers were compared with published measurements on 249 pairs, whatever face was measured and with a pair's two barriers related by its measured gap, and were 0.45 eV off for electrons and 0.53 for holes (root mean square), with the largest misses on wide gaps. Their differences between two substrates under one metal beat predicting none, though for electrons only narrowly without the gaps of over 5 eV, but those between two metals on one substrate didn't: they were 0.44 eV off against 0.38, though 70% of those measured at 0.2 eV or more had the right sign. The works were compared with those of 62 pairs, mostly from liquid drops on ceramics or glass and then raised by 28% (the median by which the solid metals' calculated surface energies exceed their liquids' measured surface tensions), and were 0.76 J/m² too high on average, most of all on nitrides, SiC and diamond, and their differences were worse than predicting none (1.04 against 0.54 J/m²). The dipole is unchecked. Where two metals' barriers were calculated to differ by 0.65 eV or more, the measured difference was typically a third of that, so a ranking of metals is the calculation's, and may not hold in real contacts. The 25 electron barriers that were calculated at 0.6 eV or less, with 1.5 eV or more for holes, were 0.5 eV too low on average. About a fifth of the library was added after this comparison: most of its magnets, ordered alloys and semimetals, every crystal of over 24 atoms, and those with Pr, Nd or a noble gas. Eleven electron barriers with those metals, seven of them Cr's, were then 0.77 eV off, or 0.43 without Cr on BN, which was 2.2 eV too low. Three more were stopped unfinished.", "properties": {"electron barrier": {"bar": "missed, with an error in a change of substrate of 0.63 eV, against a bar of 0.40 and 1.31 for predicting no change", "least_change_taken_as_resolved": "0.65 eV"}, "hole barrier": {"bar": "missed, with an error in a change of substrate of 0.80 eV, against a bar of 0.40 and 1.71 for predicting no change", "least_change_taken_as_resolved": "0.8 eV"}}, "failed": {"a barrier's change between two metals on one substrate": "an error of 0.44 eV, against a bar of 0.40 and 0.38 for predicting no change", "work of separation": "an error in a change of 1.04 J/m², against a bar of 0.45 and 0.54 for predicting no change"}}, "known_limit": "Against measurements of liquid metals on crystals with a gap, this method's works of separation did worse than predicting no change. They are those of ideal, clean faces, and can be many times the measured ones, above all on diamond, SiC and nitrides.", "warnings": ["Nothing tests how far the two crystals would react in time, or whether this interface could be grown. Other faces, endings or oxygen contents can give very different values."], "caution": "Some of these results are doubtful; see the notes after them.", "substrate": {"formula": "LaSF", "space_group": "P4/nmm", "lattice_lengths_A": [4.039, 4.039, 6.932], "face": "(001)", "cells_in_the_ending": 1, "outer_planes_before_relaxing": "S, La at 0.8 Å, F₂ at 2.4 Å", "on_the_relaxed_bare_face": "each element's outermost atom lies at a depth of 0.0 Å for S, 0.9 Å for La and 2.5 Å for F", "hse06_gap_eV": 2.35, "r2scan_rvv10_gap_without_spin_orbit_coupling_eV": 1.82, "spin_orbit_coupling_included": true, "bare_ionisation_energy_eV": 7.01, "bare_electron_affinity_eV": 4.66}, "film": {"formula": "NbRu", "space_group": "P4/mmm", "lattice_lengths_A": [3.039, 3.039, 3.399], "face": "(101)", "cells_in_the_ending": 1, "outer_planes_before_relaxing": "NbRu, NbRu at 2.3 Å", "on_the_relaxed_bare_face": "each element's outermost atom lies at a depth of 0.0 Å for Nb and 0.3 Å for Ru", "note": "The lattice lengths are the unstrained crystal's, and the bare levels the strained film's.", "bare_work_function_eV": 4.52}, "fit": "6 cells of NbRu(101) on 5 of LaSF(001), with [10-1] along [120], in 81.6 Å² and 162 atoms; the film is strained by −0.9% and −1.0% in the plane and +1.3% along its normal", "values": {"electron_barrier_eV": -0.25, "hole_barrier_eV": 2.61, "work_of_separation_J_per_m2": 1.9, "shortest_distance_across_A": 2.37, "interface_dipole_eV": 0.11}, "standard_errors": {"electron_barrier_eV": 0.25, "hole_barrier_eV": 0.25, "interface_dipole_eV": 0.25}, "definitions": {"electron_barrier_eV": "The substrate's conduction edge less the Fermi level.", "hole_barrier_eV": "The Fermi level less the substrate's valence edge.", "work_of_separation_J_per_m2": "The energy to part the interface into two relaxed slabs, with the film still strained.", "shortest_distance_across_A": "The shortest distance between an atom of the substrate and one of the film.", "interface_dipole_eV": "How far joining raises the film's levels against the substrate's, from where a common vacuum level puts them.", "standard_errors": "Rough allowances for tied endings, a field in a slab, charge in r²SCAN's bands or a semimetal's gap on the k-mesh. They aren't statistical, and leave out the method's own error."}, "search": ["the learned potential PET-MAD, with D3's dispersion, relaxed 32 placings, and has a work of separation of 2.14 J/m² for this one", "LaSF ends, before relaxing and in one cell of its face, in S, La at 0.8 Å, F₂ at 2.4 Å", "NbRu ends, before relaxing and in one cell of its face, in NbRu, NbRu at 2.3 Å"], "other_endings": [], "bonding": "shortest distance across 2.37 Å (Ru–S, the film's atom first); contacts within 1.17 times their covalent radii and 0.7 Å of both atoms' shortest: Ru–S 4.9 per nm² at 2.37–2.57 Å, Nb–S 9.8 per nm² at 2.45–2.78 Å, Ru–La 2.5 per nm² at 3.08–3.48 Å, Nb–La 1.2 per nm² at 3.31 Å", "structure": {"cell_A": [[4.039, 8.077, 0.0], [-8.077, 4.039, 0.0], [0.0, 0.0, 46.08]], "symbols": "S La F F La S S La F F La S S La F F La S S La F F La S S La F F La S S La F F La S S La F F La S S La F F La S S La F F La S S La F F La S S La F F La S S La F F La S S La F F La S S La F F La S S La F F La S Nb Ru Nb Ru Nb Ru Nb Ru Nb Ru Nb Ru Nb Ru Nb Ru Nb Ru Nb Ru Nb Ru Nb Ru Nb Ru Nb Ru Nb Ru Nb Ru Nb Ru Nb Ru Nb Ru Nb Ru Nb Ru Nb Ru Nb Ru Nb Ru Nb Ru Nb Ru Nb Ru Nb Ru Nb Ru Nb Ru Nb Ru Nb Ru Nb Ru Nb Ru Nb Ru Nb Ru", "substrate_atoms": 90, "positions_from_the_learned_potential_A": [[-2.02, 4.04, 6.8], [-4.03, 6.05, 7.7], [-4.03, 4.03, 9.32], [-2.02, 6.05, 9.31], [-2.02, 4.04, 10.92], [-4.04, 6.06, 11.74], [-2.02, 4.04, 13.85], [-4.04, 6.06, 14.67], [-4.04, 4.04, 16.26], [-2.02, 6.06, 16.26], [-2.02, 4.04, 17.85], [-4.04, 6.06, 18.68], [-2.02, 4.04, 20.78], [-4.07, 6.06, 21.56], [-4.11, 3.91, 23.18], [-1.93, 6.07, 23.12], [-2.1, 4.06, 24.56], [-4.02, 6.04, 25.25], [-2.02, 8.08, 6.8], [-4.03, 10.09, 7.7], [-4.03, 8.07, 9.32], [-2.02, 10.09, 9.31], [-2.02, 8.08, 10.92], [-4.04, 10.1, 11.74], [-2.02, 8.08, 13.85], [-4.04, 10.1, 14.67], [-4.04, 8.08, 16.26], [-2.02, 10.1, 16.26], [-2.02, 8.08, 17.85], [-4.04, 10.1, 18.68], [-2.02, 8.08, 20.78], [-4.01, 10.1, 21.56], [-4.05, 8.14, 23.17], [-2.01, 10.1, 23.29], [-1.98, 8.02, 24.7], [-3.88, 9.8, 25.86], [-6.06, 4.04, 6.8], [0.0, 2.01, 7.7], [-4.03, 12.11, 9.32], [-6.06, 6.05, 9.31], [-6.06, 4.04, 10.92], [-0.0, 2.02, 11.74], [-6.06, 4.04, 13.85], [-0.0, 2.02, 14.67], [0.0, 0.0, 16.26], [-6.06, 6.06, 16.26], [-6.06, 4.04, 17.85], [-0.0, 2.02, 18.68], [-6.06, 4.04, 20.78], [0.01, 2.02, 21.55], [-8.05, 4.04, 23.39], [-6.2, 6.07, 23.27], [-6.07, 4.06, 24.97], [-0.14, 2.43, 25.92], [-6.06, 8.08, 6.8], [0.0, 6.05, 7.7], [0.01, 4.03, 9.32], [2.02, 6.05, 9.31], [-6.06, 8.08, 10.92], [0.0, 6.06, 11.74], [2.02, 4.04, 13.85], [0.0, 6.06, 14.67], [-0.0, 4.04, 16.26], [2.02, 6.06, 16.26], [2.02, 4.04, 17.85], [0.0, 6.06, 18.68], [2.02, 4.04, 20.78], [0.03, 6.06, 21.51], [0.01, 4.08, 23.23], [2.06, 6.09, 23.3], [2.03, 4.09, 24.77], [-0.09, 6.11, 25.89], [2.02, 8.08, 6.8], [0.0, 10.09, 7.7], [0.01, 8.07, 9.32], [-2.02, 2.02, 9.31], [2.02, 8.08, 10.92], [0.0, 10.1, 11.74], [2.02, 8.08, 13.85], [0.0, 10.1, 14.67], [-0.0, 8.08, 16.26], [-2.02, 2.02, 16.26], [2.02, 8.08, 17.85], [0.0, 10.1, 18.68], [2.02, 8.08, 20.78], [-0.02, 10.08, 21.54], [0.06, 8.07, 23.27], [-2.0, 1.96, 23.27], [2.06, 8.06, 24.79], [-0.0, 10.03, 25.85], [-4.55, 4.3, 39.28], [-0.17, 9.68, 39.03], [-1.52, 10.35, 36.93], [-3.2, 3.63, 37.04], [-4.59, 4.22, 34.67], [-0.22, 9.6, 34.67], [-1.83, 9.75, 32.46], [-3.52, 3.02, 32.24], [-4.86, 3.65, 30.08], [-0.5, 9.05, 30.02], [-1.9, 9.78, 27.66], [-3.44, 3.13, 27.88], [-2.53, 8.34, 39.28], [-2.19, 5.65, 39.03], [-3.54, 6.31, 36.93], [-1.18, 7.66, 37.04], [-2.57, 8.25, 34.67], [-2.24, 5.56, 34.67], [-3.84, 5.72, 32.47], [-1.52, 7.04, 32.23], [-2.85, 7.72, 30.05], [-2.51, 4.99, 30.05], [-3.88, 5.7, 27.66], [-1.56, 6.97, 27.99], [-1.86, 2.95, 39.28], [2.52, 8.34, 39.03], [1.17, 9.0, 36.93], [-0.51, 2.28, 37.04], [-1.9, 2.87, 34.67], [2.47, 8.25, 34.67], [0.84, 8.43, 32.47], [-0.85, 1.66, 32.24], [-2.2, 2.32, 30.05], [2.16, 7.7, 30.11], [0.68, 8.39, 27.72], [-0.94, 1.45, 27.94], [0.16, 6.99, 39.28], [0.5, 4.3, 39.03], [-0.85, 4.96, 36.93], [1.51, 6.32, 37.04], [0.12, 6.91, 34.67], [0.45, 4.22, 34.67], [-1.15, 4.35, 32.46], [1.19, 5.71, 32.26], [-0.18, 6.34, 30.12], [0.17, 3.66, 30.02], [-1.06, 4.32, 27.67], [1.22, 5.79, 27.99], [-7.25, 5.64, 39.28], [-2.87, 11.03, 39.03], [-4.22, 11.69, 36.93], [-5.9, 4.97, 37.04], [-7.29, 5.56, 34.67], [-2.91, 10.95, 34.67], [-4.52, 11.11, 32.48], [-6.2, 4.36, 32.24], [-7.58, 5.03, 30.13], [-3.22, 10.39, 30.09], [-4.51, 11.1, 27.85], [-6.19, 4.37, 28.06], [-5.23, 9.68, 39.28], [-4.89, 6.99, 39.03], [-6.24, 7.65, 36.93], [-3.88, 9.01, 37.04], [-5.27, 9.6, 34.67], [-4.93, 6.91, 34.67], [-6.56, 7.07, 32.48], [-4.19, 8.4, 32.27], [-5.55, 9.04, 30.11], [-5.18, 6.37, 30.12], [-6.58, 6.95, 27.84], [-4.29, 8.33, 27.96]], "relaxed_positions_A": [[-2.02, 4.04, 6.8], [-4.03, 6.05, 7.7], [-4.03, 4.03, 9.32], [-2.02, 6.05, 9.31], [-2.02, 4.04, 10.92], [-4.04, 6.06, 11.74], [-2.02, 4.04, 13.85], [-4.04, 6.06, 14.67], [-4.04, 4.04, 16.26], [-2.02, 6.06, 16.26], [-2.02, 4.04, 17.85], [-4.04, 6.06, 18.68], [-2.02, 4.04, 20.78], [-4.07, 6.06, 21.58], [-4.12, 3.92, 23.18], [-1.94, 6.07, 23.1], [-2.09, 4.07, 24.56], [-4.03, 6.03, 25.27], [-2.02, 8.08, 6.8], [-4.03, 10.09, 7.7], [-4.03, 8.07, 9.32], [-2.02, 10.09, 9.31], [-2.02, 8.08, 10.92], [-4.04, 10.1, 11.74], [-2.02, 8.08, 13.85], [-4.04, 10.1, 14.67], [-4.04, 8.08, 16.26], [-2.02, 10.1, 16.26], [-2.02, 8.08, 17.85], [-4.04, 10.1, 18.68], [-2.02, 8.08, 20.78], [-4.01, 10.1, 21.57], [-4.04, 8.12, 23.16], [-2.02, 10.09, 23.3], [-1.97, 8.0, 24.71], [-3.86, 9.78, 25.89], [-6.06, 4.04, 6.8], [0.0, 2.01, 7.7], [-4.03, 12.11, 9.32], [-6.06, 6.05, 9.31], [-6.06, 4.04, 10.92], [0.0, 2.02, 11.74], [-6.06, 4.04, 13.85], [0.0, 2.02, 14.67], [0.0, 0.0, 16.26], [-6.06, 6.06, 16.26], [-6.06, 4.04, 17.85], [0.0, 2.02, 18.68], [-6.06, 4.04, 20.78], [0.0, 2.02, 21.56], [-8.06, 4.04, 23.4], [-6.2, 6.07, 23.25], [-6.09, 4.06, 24.97], [-0.15, 2.49, 25.94], [-6.06, 8.08, 6.8], [0.0, 6.05, 7.7], [0.01, 4.03, 9.32], [2.02, 6.05, 9.31], [-6.06, 8.08, 10.92], [0.0, 6.06, 11.74], [2.02, 4.04, 13.85], [0.0, 6.06, 14.67], [0.0, 4.04, 16.26], [2.02, 6.06, 16.26], [2.02, 4.04, 17.85], [0.0, 6.06, 18.68], [2.02, 4.04, 20.78], [0.03, 6.06, 21.53], [0.02, 4.06, 23.18], [2.1, 6.09, 23.26], [2.04, 4.08, 24.75], [-0.0, 6.04, 25.74], [2.02, 8.08, 6.8], [0.0, 10.09, 7.7], [0.01, 8.07, 9.32], [-2.02, 2.02, 9.31], [2.02, 8.08, 10.92], [0.0, 10.1, 11.74], [2.02, 8.08, 13.85], [0.0, 10.1, 14.67], [0.0, 8.08, 16.26], [-2.02, 2.02, 16.26], [2.02, 8.08, 17.85], [0.0, 10.1, 18.68], [2.02, 8.08, 20.78], [-0.02, 10.08, 21.55], [0.05, 8.07, 23.24], [-2.01, 1.96, 23.25], [2.04, 8.05, 24.8], [-0.02, 10.02, 25.88], [-4.57, 4.33, 39.26], [-0.19, 9.71, 39.02], [-1.54, 10.38, 36.92], [-3.22, 3.65, 37.02], [-4.61, 4.24, 34.66], [-0.24, 9.63, 34.66], [-1.84, 9.8, 32.52], [-3.53, 3.04, 32.22], [-4.88, 3.67, 30.1], [-0.52, 9.09, 30.08], [-1.92, 9.79, 27.71], [-3.42, 3.21, 27.88], [-2.55, 8.36, 39.26], [-2.21, 5.67, 39.02], [-3.56, 6.34, 36.92], [-1.2, 7.69, 37.02], [-2.59, 8.28, 34.66], [-2.25, 5.59, 34.66], [-3.85, 5.75, 32.48], [-1.52, 7.08, 32.23], [-2.87, 7.74, 30.1], [-2.53, 5.01, 30.07], [-3.86, 5.71, 27.69], [-1.58, 7.03, 28.03], [-1.88, 2.98, 39.26], [2.5, 8.37, 39.02], [1.15, 9.03, 36.92], [-0.53, 2.31, 37.02], [-1.92, 2.9, 34.66], [2.46, 8.28, 34.66], [0.85, 8.46, 32.49], [-0.85, 1.71, 32.22], [-2.19, 2.35, 30.04], [2.16, 7.74, 30.11], [0.64, 8.43, 27.79], [-0.93, 1.42, 27.9], [0.14, 7.02, 39.26], [0.48, 4.33, 39.02], [-0.87, 4.99, 36.92], [1.49, 6.35, 37.02], [0.1, 6.94, 34.66], [0.44, 4.24, 34.66], [-1.16, 4.4, 32.48], [1.18, 5.74, 32.24], [-0.18, 6.37, 30.13], [0.16, 3.71, 30.07], [-1.03, 4.35, 27.69], [1.17, 5.88, 27.98], [-7.26, 5.67, 39.26], [-2.88, 11.06, 39.02], [-4.23, 11.72, 36.92], [-5.91, 5.0, 37.02], [-7.3, 5.59, 34.66], [-2.93, 10.97, 34.66], [-4.54, 11.15, 32.49], [-6.21, 4.39, 32.24], [-7.59, 5.06, 30.14], [-3.21, 10.43, 30.11], [-4.52, 11.08, 27.89], [-6.19, 4.37, 28.04], [-5.24, 9.71, 39.26], [-4.9, 7.02, 39.02], [-6.25, 7.68, 36.92], [-3.89, 9.04, 37.02], [-5.28, 9.63, 34.66], [-4.95, 6.94, 34.66], [-6.53, 7.11, 32.49], [-4.2, 8.44, 32.25], [-5.55, 9.07, 30.1], [-5.19, 6.38, 30.11], [-6.62, 6.96, 27.87], [-4.36, 8.26, 27.91]], "largest_force_eV_per_A": 0.067}, "notes_on_the_results": {"warnings": ["The Fermi level has reached r²SCAN's own conduction band, whose carriers hold it back, so the barriers are less sure. The edges are read just behind the relaxed atoms.", "A negative barrier's size isn't reliable, since the edges were corrected after the charge had settled, and the k-mesh misses the band's extremum. It means that there is little or no barrier, and that the other is about the gap."]}, "run_times": ["structure search with the learned potential PET-MAD and D3 (162 atoms): 308 s on 16 vCPUs (AMD EPYC).", "r²SCAN+rVV10 potentials and edges of a bulk crystal in our DFT code (6 atoms): 9 s on 16 vCPUs (Intel Xeon).", "HSE06 band edges of a bulk crystal in our DFT code (6 atoms): 19 s on 16 vCPUs (Intel Xeon).", "r²SCAN+rVV10 relaxation of a slab in our DFT code, 3 runs (72 to 162 atoms): 94 to 848 s each on 16 vCPUs (Intel Xeon).", "r²SCAN+rVV10 single point of a slab in our DFT code (162 atoms): 300 s on 60 vCPUs (Intel Xeon).", "r²SCAN+rVV10 single point of a slab in our DFT code, 2 runs (72 to 90 atoms): 90 to 93 s each on 16 vCPUs (Intel Xeon)."]}